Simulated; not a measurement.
{"reaction": "ZnCl2 + AlH(CH3)2 → ZnHCl + Al(CH3)2Cl", "what": "Exchange of ligands in the gas: Cl on Zn changes places with H on the Al of AlH(CH3)2.", "about": "One reaction of two uncharged molecules in the gas. The first is a precursor for atomic layer or chemical vapour deposition, a fragment of one or the product of its earlier exchanges, and the other a co-reactant, etchant, by-product or radical that it may meet. Such reactions run where doses overlap, and are only analogues of those on a surface. The reaction was listed by rule, so the same pair may react faster in another way, and its molecules may never have been made. Each is taken as a monomer, though some, such as BH3 and many of Al's, dimerise. Formulas show which atoms are joined, and no multiple bonds.", "method": {"program": "PySCF 2.15.1, in Gaussian basis sets with density fitting. Elements beyond Kr have scalar-relativistic core potentials, and lighter ones no relativity.", "search": "The learned potential OrbMol-v2 searched each molecule's shapes, conformers and spins. It sought the path from random guesses with the bonds half made, and by drawing the free molecules together, and followed each saddle down on both sides. Isomers of one complex are taken to interconvert freely.", "structures": "The lowest few forms of each molecule and the lowest path's saddles were relaxed in ωB97X-D3(BJ), in def2-TZVP with def2-SVP on C and H. So were that path's intermediates, and the reactants' complex and the deepest one where the potential binds them by over 34 kJ/mol, in one whole spin. That functional also gave the harmonic vibrations (by finite differences), the dipoles, the Mayer bond orders and the Hirshfeld charges, whose free atoms are spherical, spin-restricted Hartree–Fock ones.", "energies": "Single points on those structures in def2-TZVPD, with no counterpoise correction. ωB97M-V is the main method, and each molecule has the spin that is lowest in it. Open shells are unrestricted, and so is a singlet saddle, pair's complex or molecule with a partly filled d shell, where ωB97X-D3(BJ) finds that lower. Those states were tested for stability only in that functional, from which the others start. The d⁰ molecules of Cr, Ru and Os were tested too, unless a doubt says otherwise, but are taken as open shells only where all four functionals prefer that by 8 kJ/mol or more, since exact exchange favours it. Other singlet molecules are restricted and untested. r²SCAN has no exact exchange, and usually puts barriers too low. Spin–orbit coupling is left out, but for the levels of free O, OH and halogen atoms, which are from separate first-order PBE0 runs in our DFT code.", "CCSD(T)": "On restricted Hartree–Fock orbitals with a frozen core, in def2-TZVPP, plus MP2's change on going to def2-QZVPP. It isn't extrapolated to a complete basis. Transition metals' outer s and p shells, and the d shells of Ga to Br and In to I, are correlated in these valence bases with no counterpoise correction, which overbinds their saddles and complexes (by up to 26 kJ/mol, or 39%, in a few tests in MP2).", "thermal_terms": "Ideal gases at 1 bar, of rigid rotors with unscaled harmonic vibrations, each in one conformer. The entropy of modes under about 100 cm⁻¹ is damped by Grimme's formula. All the methods share these terms.", "rates": "Transition-state theory from the free reactants over each saddle, with Eckart's tunnelling. That is in series with their meeting, as hard spheres 5 Å across, and with the products' parting, by detailed balance with such a meeting (or for a single product, with its falling apart at kT/h). They're forward rates, in the limit of high pressure, with any complex in a steady state. An error of 10 kJ/mol changes one eightfold at 300 °C. The shared entropies' error can be tenfold too, and isn't in the spread."}, "known_errors": ["Against measurements on small molecules, ωB97M-V missed three of our five marks. Its reaction enthalpies are off by 7 kJ/mol on average (8%) in 27 cases with no transition metal, which passed, and by 20 (24%) in 14 with one, which missed. Its 16 rates of abstraction are off threefold on average, which passed. Its 12 other rates are off twentyfold, and their changes between like cases by 106%, which missed. The worst are its only two of transition metals: Ti(NMe2)4 with NH3 is ten million times too slow, for no known reason, and Fe(CO)4 with H2, which changes spin, 20,000 times too fast. Its 20 activation energies are off by 7 kJ/mol (42%), which missed. In that order CCSD(T), which lacks that Ti case, is off by 6%, 16%, elevenfold, eightfold and 21%. Four more cases have no calculated rate. Nearly all the rates are of silanes and germanes, and none is of Mo, W, Ru, Rh or Ir, nor of an exchange between centres, a silylation, an addition to an oxo or a transfer of O.", "In 47 random cases with a rate, most of them small, a separate search from other random starts gave one over ten times higher in 1 (2%), by 300,000 times, and over ten times lower in 2.", "DFT refines only the potential's lowest saddle for a stage, unless that fails. "], "molecules": {"ZnCl2": {"spin": "singlet", "reacting_bonds": ["Zn–Cl 2.08 Å, order 1.10"], "charges_e": ["Zn +0.56"], "dipole_D": 0.03, "symmetry_number": 2}, "AlH(CH3)2": {"spin": "singlet", "reacting_bonds": ["Al–H 1.59 Å, order 0.94"], "charges_e": ["Al +0.55"], "dipole_D": 0.75, "symmetry_number": 2}, "ZnHCl": {"spin": "singlet", "reacting_bonds": ["Zn–H 1.52 Å, order 0.96"], "charges_e": ["Zn +0.45"], "dipole_D": 1.77, "symmetry_number": 1}, "Al(CH3)2Cl": {"spin": "singlet", "reacting_bonds": ["Al–Cl 2.11 Å, order 1.14"], "charges_e": ["Al +0.58"], "dipole_D": 2.18, "symmetry_number": 2}}, "reaction_enthalpy_at_298_K_kJ_mol": {"ωB97M-V": -64.1, "PW6B95-D3(BJ)": -61.2, "PBE0-D3(BJ)": -61.7, "r²SCAN-D4": -67.1, "CCSD(T)": -56.5, "range": "10.6 kJ/mol, 17% of their mean size", "signs": "agree"}, "of_which_zero_point_kJ_mol": 1.4, "reaction_entropy_at_298_K_J_mol_K": 2.5, "ωB97M-V_reaction_free_energy_at_1_bar_kJ_mol": {"100 °C": -65.3, "200 °C": -65.9, "300 °C": -66.5, "400 °C": -67.2}, "paths": [{"whole_spin": "singlet", "tries": 64, "path": "The lowest found. A lower one may exist.", "stages": [{"no_barrier": "On the potential the free reactants can fall together into an intermediate with both the old and the new bonds with no barrier. ωB97X-D3(BJ) single points at 26 places on that approach, from +1 to -158 kJ/mol over those molecules in their lowest spins, show none over 4 kJ/mol, though one between two of them wouldn't show, and that functional and basis tend to bind more than ωB97M-V does."}, {"no_barrier": "On the potential the free products can fall together into an intermediate with both the old and the new bonds with no barrier. ωB97X-D3(BJ) single points at 22 places on that approach, from +1 to -96 kJ/mol over those molecules in their lowest spins, show none over 4 kJ/mol, though one between two of them wouldn't show, and that functional and basis tend to bind more than ωB97M-V does."}], "lowest_complexes_found": [{"what": "the products' complex", "enthalpy_over_the_free_reactants_at_298_K_kJ_mol": {"ωB97M-V": -171.3, "PW6B95-D3(BJ)": -170.0, "PBE0-D3(BJ)": -172.1, "r²SCAN-D4": -178.7, "range": "8.7 kJ/mol, 5% of their mean size", "signs": "agree"}, "entropy_at_298_K_J_mol_K": -156.7, "parting": ["Zn–Cl 2.31 Å, order 0.59", "Al–H 4.73 Å, order 0.00"], "forming": ["Zn–H 1.54 Å, order 0.97", "Al–Cl 2.30 Å, order 0.58"], "other_bonds_between_the_two": ["Cl–Al 2.30 Å, order 0.58"], "charge_on_the_first_reactants_atoms_e": 0.11}, {"what": "an intermediate with both the old and the new bonds", "enthalpy_over_the_free_reactants_at_298_K_kJ_mol": {"ωB97M-V": -130.4, "PW6B95-D3(BJ)": -133.9, "PBE0-D3(BJ)": -137.0, "r²SCAN-D4": -141.4, "range": "11.0 kJ/mol, 8% of their mean size", "signs": "agree"}, "entropy_at_298_K_J_mol_K": -149.9, "parting": ["Zn–Cl 2.34 Å, order 0.57", "Al–H 1.81 Å, order 0.32"], "forming": ["Zn–H 1.64 Å, order 0.64", "Al–Cl 2.28 Å, order 0.61"], "other_bonds_between_the_two": ["Zn–Al 2.72 Å, order 0.16"], "charge_on_the_first_reactants_atoms_e": 0.02}, {"what": "the reactants' complex", "enthalpy_over_the_free_reactants_at_298_K_kJ_mol": {"ωB97M-V": -90.7, "PW6B95-D3(BJ)": -93.2, "PBE0-D3(BJ)": -96.5, "r²SCAN-D4": -101.1, "range": "10.4 kJ/mol, 11% of their mean size", "signs": "agree"}, "entropy_at_298_K_J_mol_K": -151.9, "parting": ["Zn–Cl 2.30 Å, order 0.61", "Al–H 1.58 Å, order 0.96"], "forming": ["Zn–H 3.65 Å, order 0.00", "Al–Cl 2.29 Å, order 0.58"], "other_bonds_between_the_two": ["Zn–C 2.07 Å, order 0.67"], "charge_on_the_first_reactants_atoms_e": 0.03}]}], "rates": {"no_saddle": "The methods enter only by the reaction's free energy, so their agreement says nothing of the rate's error.", "°C": [100, 200, 300, 400], "log10_rate_constant_cm3_per_molecule_and_s": {"hard spheres": [-9.5, -9.4, -9.4, -9.3]}, "ωB97M-V_log10_chance_per_collision": [0.0, 0.0, 0.0, 0.0], "ωB97M-V_limited_at_300_°C_by": "the reactants' meeting, so this is only a ceiling, and the need to line up can make the real rate far lower"}, "run_times": ["search over shapes, conformers and spins, with the learned potential OrbMol-v2, 4 runs (3 to 10 atoms): 11 to 28 s each on 4 vCPUs (AMD EPYC, Intel Xeon).", "ωB97X-D3(BJ) relaxations and vibrations, and single points in four functionals, in PySCF, 4 runs (3 to 10 atoms): 38 to 141 s each on 4 vCPUs (AMD EPYC, Intel Xeon).", "search for a reaction's path, with the learned potential OrbMol-v2 (13 atoms): 265 s on 16 vCPUs (AMD EPYC).", "ωB97X-D3(BJ) single points along a path, in PySCF, 2 runs (13 atoms): 236 to 260 s each on 8 vCPUs (AMD EPYC, Intel Xeon).", "ωB97X-D3(BJ) relaxation of a complex, its vibrations, and single points in four functionals, in PySCF, 3 runs (13 atoms): 648 to 698 s each on 8 vCPUs (Intel Xeon).", "CCSD(T) in a triple-zeta basis, and MP2 in that and a quadruple-zeta one, in PySCF, 3 runs (3 to 10 atoms): 51 to 158 s each on 4 vCPUs (AMD EPYC, Intel Xeon).", "CCSD(T) in a triple-zeta basis, and MP2 in that and a quadruple-zeta one, in PySCF (10 atoms): 167 s on 8 vCPUs (AMD EPYC)."]}